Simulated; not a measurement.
{"property": "local vibrational modes of a defect", "host": "4H-SiC", "formula": "SiC", "defect": "C on a site of Si paired with an interstitial C", "symbol": "C_Si–C_i", "charge": "-1", "space_group_of_the_host": "P6_3mc", "series": ["Local modes of C on a site of Si paired with another defect, in 4H-SiC", "Local modes of C_Si–C_i in 4H-SiC, by charge", "Local modes of C_Si–C_i(-1) across hosts"], "method": "Every value is calculated by DFT, and not measured, in the plane-wave PAW program VASP 6.6.1, and is in the meta-GGA r²SCAN unless it's under another method's name. The cell has 96 sites, on the lattice of r²SCAN in our DFT code, with one mean-value k-point, a cutoff of 500 eV and the PAW files C_GW_new and Si. Its charge has a uniform background, and its forces no correction for that. Each run began with a rough one in PBEsol, from neutral atoms, whose mismatch in charge can set off a BRMIX warning there. The form and spin that it starts from were the lowest at this charge in HSE06, in a search of many sites, shapes and spins in our DFT code, on an earlier build, in which this charge is stable for some Fermi levels. That leaves out states whose carrier spreads into the host's bands. Such a search misses a lower form in about 4% of cases. r²SCAN relaxed that start, and moved each light atom (C#2 and C#1) by ±0.02 Å along three axes. The other force constants began as the perfect supercell's in r²SCAN, with guessed springs for new bonds. Those that a local mode needs were then calculated, by further moves along it, until at least 95% of it lay along calculated moves. That analysis is by our own code. To compare methods, the screened hybrid HSE06 and the GGAs PBEsol and RPBE were each set to relax the defect in that cell, and to move it there along the highest of those modes, up to three (only the highest of a degenerate set), allowing for a small change in their shape. All keep that one lattice. Each method's own would change its values. There is no dispersion term, spin–orbit coupling, temperature or zero-point expansion of the lattice.", "lab_check": "For modes of heavier atoms, r²SCAN passed a check against 45 measured lines in semiconductors, with none in an oxide. It found no mode for one. Its harmonic values of the rest were 2.0% off on average and 9% at worst, and its changes between defects in one host were 8% off, with the right sign in 269 of the 270 that were over 3%. HSE06 was about 2% off, and PBEsol and RPBE 3 to 4% too low. Over both H and heavier atoms, 45 isotope shifts were 4.6% off. Most of the measured lines were read in abstracts, reviews and tables, and no mode in a gap of the host's bands was among them.", "known_error": "In 95 defects in oxides, nitrides and other crystals with wide gaps, a cell of about twice this size changed local modes by 0.5% on average and 2.6% at most, but for one that relaxed otherwise. A 2×2×2 k-mesh changed those of about 120 defects by 0.2% on average and 3% at most. Harder PAW files at 950 eV changed 115 defects' modes by 0.5% on average and 7% at most. Moving every atom changed three defects' by at most 0.2%. A mode near a band's edge can count as local in one cell and not in another, and one can be missed if it's weakly localised, above all in a gap, or if it lies mostly on a displaced neighbour. Under 1,000 cm⁻¹ HSE06's values, which come from its forces, are now and then rough. ", "definitions": "A local mode here lies outside the perfect crystal's phonon bands (over 1% above their top, or in a gap and 2.5% clear of them), and has at least 30% of its kinetic energy on the light atoms and their neighbours. The defect's other atoms may have modes of their own, which are given apart, and only where they were calculated and lie over 2% above the bands. The point group is that of the atoms within about 3 Å of the defect, to 0.05 Å. Modes that it makes degenerate are given as one, at their mean, since the cell's shape and its k-points can split them, and can lower the point group too. Wavenumbers are harmonic unless they're called anharmonic, and are for each element's commonest isotope. Whether a mode shows in infrared absorption or Raman scattering isn't calculated. A light atom's force constants and own wavenumbers are with every other atom held, along its three principal axes, and aren't lines of a spectrum. Its quartiles are those of the wavenumbers among which its kinetic energy along that axis is shared once all atoms move. Inside the host's bands these are rough, since they rest mostly on the perfect crystal's force constants, and are no sharp lines. A small v is a vacancy.", "structure_in_r²SCAN": {"shape": "One C lies 0.81 Å from a 4-fold site of Si, with 3 C at 1.43 to 1.59 Å. One C lies 0.69 Å from a 4-fold site of Si, with 3 C at 1.43 to 1.54 Å. Those two atoms are 1.43 Å apart.", "point_group": "Cs", "atoms_Å": {"C#1": "0.000 0.000 0.000", "C#2": "-0.001 -1.300 0.595", "C#3": "0.001 -1.056 2.087", "C#4": "-0.001 -2.547 -0.314", "C#5": "1.454 0.201 -0.595", "C#6": "-1.456 0.199 -0.594"}, "largest_force_left_eV/Å": 0.005}, "electrons_in_r²SCAN": {"net_spin_μB": 1, "moments_in_the_atoms'_spheres_μB": {"C#2": 0.39}, "least_gap_within_one_spin_at_the_k_point_eV": 1.35, "energies_of_other_net_spins_above_it_unrelaxed_eV": {"3 μB": 1.62}}, "top_of_the_host's_phonon_bands_in_r²SCAN": "956 cm⁻¹, from the force constants of a perfect cell of 160 sites. Those lack the long-range field of the longest longitudinal optical waves, which may lie higher, or in a gap. Without that field a gap among the optical bands can also close, and a mode in it then isn't listed.", "local_modes": [{"r²SCAN_wavenumber_cm⁻¹": 1331, "degeneracy": 1, "lies": "39% above the host's phonon bands", "motion": "It's shared by C#1 and C#2.", "shares_of_its_kinetic_energy": {"C#2": 0.51, "C#1": 0.48}, "moves_for_a_longest_of_1": {"C#1": "0.00 0.84 -0.49", "C#2": "0.00 -0.87 0.49", "C#3": "0.00 0.02 -0.08", "C#4": "0.00 0.09 -0.02", "C#5": "-0.01 -0.02 0.07", "C#6": "0.01 -0.02 0.07"}, "changes_of_bonds_with_those_moves": {"C#1–C#2": 1.97, "C#2–C#3": -0.41, "C#2–C#4": -0.48, "C#1–C#5": -0.34, "C#1–C#6": -0.33}, "direction_of_C#2's_move": "61° from the c axis", "isotopes_in_r²SCAN": [{"change": "¹³C in place of ¹²C at C#2 and C#1", "wavenumber_cm⁻¹": 1280, "shift_cm⁻¹": -51.5}], "by_method_cm⁻¹": {"r²SCAN": 1331, "HSE06": 1352, "PBEsol": 1324, "RPBE": 1316}, "methods'_range_as_%_of_their_mean": 2.7}, {"r²SCAN_wavenumber_cm⁻¹": 1079, "degeneracy": 1, "lies": "13% above the host's phonon bands", "shares_of_its_kinetic_energy": {"C#2": 0.53, "C#3": 0.34, "C#4": 0.07, "C#1": 0.03}, "moves_for_a_longest_of_1": {"C#1": "0.00 0.20 -0.11", "C#2": "0.00 -0.31 -0.95", "C#3": "-0.01 0.02 0.79", "C#4": "0.00 0.18 0.31", "C#5": "-0.06 -0.08 0.10", "C#6": "0.05 -0.08 0.10"}, "changes_of_bonds_with_those_moves": {"C#1–C#2": 0.12, "C#2–C#3": 1.78, "C#2–C#4": -1.14, "C#1–C#5": -0.17, "C#1–C#6": -0.16}, "direction_of_C#2's_move": "18° from the c axis", "isotopes_in_r²SCAN": [{"change": "¹³C in place of ¹²C at C#2 and C#1", "wavenumber_cm⁻¹": 1056, "shift_cm⁻¹": -23.0}, {"change": "¹³C in place of ¹²C at C#3", "wavenumber_cm⁻¹": 1066, "shift_cm⁻¹": -13.4}], "by_method_cm⁻¹": {"r²SCAN": 1079, "HSE06": 1113, "PBEsol": 1105, "RPBE": 1090}, "methods'_range_as_%_of_their_mean": 3.1}], "light_atoms_in_r²SCAN": [{"atom": "C#2", "neighbours_Å": {"C#1": 1.43, "C#3": 1.511, "C#4": 1.543}, "principal_axes": [{"axis": "0.00 0.82 -0.58", "force_constant_eV/Å²": 49.3, "own_wavenumber_cm⁻¹": 1057, "quartiles_cm⁻¹": [550, 1080, 1330]}, {"axis": "0.00 -0.58 -0.82", "force_constant_eV/Å²": 34.1, "own_wavenumber_cm⁻¹": 879, "quartiles_cm⁻¹": [530, 950, 1080]}, {"axis": "1.00 0.00 0.00", "force_constant_eV/Å²": 7.89, "own_wavenumber_cm⁻¹": 423, "quartiles_cm⁻¹": [300, 360, 470]}]}, {"atom": "C#1", "neighbours_Å": {"C#2": 1.43, "C#5": 1.583, "C#6": 1.585}, "principal_axes": [{"axis": "0.00 -0.85 0.53", "force_constant_eV/Å²": 48.3, "own_wavenumber_cm⁻¹": 1046, "quartiles_cm⁻¹": [560, 1080, 1330]}, {"axis": "1.00 0.00 -0.01", "force_constant_eV/Å²": 22.4, "own_wavenumber_cm⁻¹": 713, "quartiles_cm⁻¹": [540, 780, 890]}, {"axis": "0.01 0.53 0.85", "force_constant_eV/Å²": 14.2, "own_wavenumber_cm⁻¹": 567, "quartiles_cm⁻¹": [430, 540, 600]}]}], "bonds_by_method_Å": {"C#1–C#2": {"r²SCAN": 1.43, "HSE06": 1.432, "PBEsol": 1.432, "RPBE": 1.435}}, "host_crystal": {"primitive_cell_Å": ["3.0779 0.0000 0.0000", "-1.5390 2.6655 0.0000", "0.0000 0.0000 10.0772"], "supercell_matrices": {"96 sites": [[4, 2, 0], [-2, 2, 0], [1, 2, 1]]}}, "run_times": ["r²SCAN relaxation, force constants and local modes, in VASP, in the small cell (97 atoms): 8,028 s on 16 vCPUs (AMD EPYC).", "HSE06 relaxation and displacements, in VASP, in the small cell (97 atoms): 2,327 s on 32 vCPUs (Intel Xeon).", "PBEsol relaxation and displacements, in VASP, in the small cell (97 atoms): 671 s on 16 vCPUs (AMD EPYC).", "RPBE relaxation and displacements, in VASP, in the small cell (97 atoms): 700 s on 16 vCPUs (AMD EPYC).", "r²SCAN single point at another spin, in VASP, in the small cell (97 atoms): 90 s on 16 vCPUs (AMD EPYC)."]}